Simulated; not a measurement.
{"material": "I4₁/amd HfSiO₄(110) on Fdd2 Ba₃P₄(100)", "family": "junctions of semiconductors and insulators", "design": {"substrate": "Ba3P4", "film": "HfSiO4", "fit": 1}, "method": "One abrupt interface between two stoichiometric slabs in vacuum, at 0 K, with the film strained to the substrate. Indices are on the axes of each space group's standard setting. Each crystal was relaxed beforehand in r²SCAN+rVV10 in VASP. The learned potential PET-MAD ranked its faces and endings, and with D3 chose the arrangement, and but for magnetic metals and some other magnets set the film's thinning and inner displacements and each slab's far face, which DFT holds as they are. r²SCAN+rVV10 in our DFT code (PAW, 480 eV, dipole correction) relaxed up to 6 Å on each side of the interface, and the same atoms of each slab alone, for up to three pairs of endings. The values are those of the pair with the highest work of separation less the cost of its two cuts, which is the potential's less what the bare slabs gain in DFT. That pair's bare substrate is then looked up in a table, made once beforehand, of the slabs that this library's calculations relaxed for the same cut of that face. The lowest in the same cell and on the same k-mesh is taken, unless one on another mesh, or in a smaller cell that tiles this one, is clearly lower. Any with more paired anions is passed over. The table's slab is run as it stands, in this cell and on this k-mesh, and here it's 0.20 J/m² lower than the search's own. So the work of separation, the substrate's bare levels and the dipole are that slab's. The bare film is the search's own, and may not be its lowest. The field that carries the joined cell's band edges to the interface is still fitted with the search's own slab. Band edges are those of the unstrained bulk crystals in HSE06, plus any spin–orbit shift, lined up by the atoms' potentials in each slab's middle, and followed to the interface along any field there. The spin–orbit shifts of Ba₃P₄ and HfSiO₄ are from r²SCAN in VASP.", "check_against_measurements": {"summary": "The valence offsets were compared with published measurements on 103 pairs, whatever face was measured, and the conduction offsets on 40, many of them derived from measured gaps. They were 0.91 and 0.93 eV off (root mean square). Half of the valence offsets were within 0.38 eV, but 19 missed by over 1 eV, and the worst by 3.9 eV. Sorted afterwards, those with a face that is said to be made neutral by a partly filled plane, or with a warning of a field, did no better than predicting no change, and those with a gap of over 6 eV were about 1.2 eV off. The work and the dipole are unchecked. About a fifth of the library was added after this comparison: most of its magnets, ordered alloys and semimetals, every crystal of over 24 atoms, and those with Pr, Nd or a noble gas.", "properties": {"valence offset": {"bar": "missed, with a mean error in a change of 0.92 eV, against a bar of 0.35 and 1.76 for predicting no change", "least_change_taken_as_resolved": "0.95 eV"}, "conduction offset": {"bar": "missed, with a mean error in a change of 0.70 eV, against a bar of 0.35 and 1.42 for predicting no change", "least_change_taken_as_resolved": "0.95 eV"}}}, "known_limit": "Our DFT code often warns that a k-mesh, which is shifted off Γ, lacks the crystal's symmetry. For 107 bulk crystals with that warning, the HSE06 gaps were within 0.1 eV of VASP's. Its effect on the slabs is untested.", "warnings": ["Nothing tests how far the two crystals would react in time, or whether this interface could be grown. Other faces, endings or oxygen contents can give very different values."], "caution": "Some of these results are doubtful; see the notes after them.", "substrate": {"formula": "Ba3P4", "space_group": "Fdd2", "lattice_lengths_A": [14.824, 18.217, 6.184], "face": "(100)", "cells_in_the_ending": 1, "outer_planes_before_relaxing": "P, P at 1.1 Å, Ba₃ at 2.3 Å (the cut goes through a plane of P₂, and leaves it partly filled, with P)", "on_the_relaxed_bare_face": "each element's outermost atom lies at a depth of 0.0 Å for P and 0.9 Å for Ba", "hse06_gap_eV": 1.07, "r2scan_rvv10_gap_without_spin_orbit_coupling_eV": 0.64, "spin_orbit_coupling_included": true, "bare_ionisation_energy_eV": 3.2, "bare_electron_affinity_eV": 2.13}, "film": {"formula": "HfSiO4", "space_group": "I4_1/amd", "lattice_lengths_A": [6.557, 6.557, 5.963], "face": "(110)", "cells_in_the_ending": 1, "outer_planes_before_relaxing": "O₂, HfSi at 0.9 Å, O₂ at 1.7 Å, O₂ at 2.3 Å", "on_the_relaxed_bare_face": "each element's outermost atom lies at a depth of 0.0 Å for O, 0.8 Å for Si and 1.0 Å for Hf", "note": "The lattice lengths are the unstrained crystal's, and the bare levels the strained film's.", "hse06_gap_eV": 7.28, "r2scan_rvv10_gap_without_spin_orbit_coupling_eV": 6.06, "spin_orbit_coupling_included": true, "bare_ionisation_energy_eV": 9.3, "bare_electron_affinity_eV": 2.02}, "fit": "4 cells of HfSiO₄(110) on 2 of Ba₃P₄(100), with [001] along [001], in 112.7 Å² and 276 atoms; the film is strained by +3.7% and −1.8% in the plane and −0.5% along its normal", "values": {"valence_offset_eV": -4.32, "conduction_offset_eV": 1.88, "work_of_separation_J_per_m2": 0.68, "shortest_distance_across_A": 2.56, "interface_dipole_eV": 1.77, "alignment": "straddling (type I), with the lower conduction edge in Ba₃P₄ and the higher valence edge in Ba₃P₄"}, "standard_errors": {}, "definitions": {"valence_offset_eV": "The film's valence edge less the substrate's.", "conduction_offset_eV": "The film's conduction edge less the substrate's.", "work_of_separation_J_per_m2": "The energy to part the interface into two relaxed slabs, with the film still strained.", "shortest_distance_across_A": "The shortest distance between an atom of the substrate and one of the film.", "interface_dipole_eV": "How far joining raises the film's levels against the substrate's, from where a common vacuum level puts them."}, "search": ["the learned potential PET-MAD, with D3's dispersion, relaxed 32 placings, and has a work of separation of 1.04 J/m² for this one, against its own bare slabs", "Ba₃P₄ ends, before relaxing and in one cell of its face, in P, P at 1.1 Å, Ba₃ at 2.3 Å (the cut goes through a plane of P₂, and leaves it partly filled, with P)", "HfSiO₄ ends, before relaxing and in one cell of its face, in O₂, HfSi at 0.9 Å, O₂ at 1.7 Å, O₂ at 2.3 Å"], "other_endings": [], "bonding": "shortest distance across 2.56 Å (O–Ba, the film's atom first); contacts within 1.17 times their covalent radii and 0.7 Å of both atoms' shortest: O–Ba 7.1 per nm² at 2.56–3.25 Å, Hf–P 1.8 per nm² at 2.70–2.87 Å", "structure": {"cell_A": [[6.184, 0.0, 0.0], [0.0, 18.217, 0.0], [0.0, 0.0, 56.0]], "symbols": "P P Ba Ba Ba P P P P Ba Ba Ba P P P P Ba Ba Ba P P P P Ba Ba Ba P P P P Ba Ba Ba P P P P Ba Ba Ba P P P P Ba Ba Ba P P P P Ba Ba Ba P P P P Ba Ba Ba P P P P Ba Ba Ba P P P P Ba Ba Ba P P P P Ba Ba Ba P P O O Hf Si O O O O Hf Si O O O O Hf Si O O O O Hf Si O O O O Hf Si O O O O Hf Si O O O O Hf Si O O O O Hf Si O O O O Hf Si O O O O Hf Si O O O O Hf Si O O O O Hf Si O O O O Hf Si O O O O Hf Si O O O O Hf Si O O O O Hf Si O O O O Hf Si O O O O Hf Si O O O O Hf Si O O O O Hf Si O O O O Hf Si O O O O Hf Si O O O O Hf Si O O O O Hf Si O O O O Hf Si O O O O Hf Si O O O O Hf Si O O O O Hf Si O O O O Hf Si O O O O Hf Si O O O O Hf Si O O O O Hf Si O O", "substrate_atoms": 84, "positions_from_the_learned_potential_A": [[4.9, 2.94, 7.37], [5.08, 4.74, 8.5], [5.09, 7.51, 9.6], [2.02, 3.93, 8.7], [4.99, 1.71, 10.05], [4.45, 4.7, 10.78], [1.82, 1.35, 10.91], [2.81, 6.13, 11.29], [3.12, 0.0, 12.11], [0.05, 5.98, 13.13], [0.0, 0.0, 13.22], [3.15, 3.08, 13.3], [6.15, 9.05, 14.37], [0.13, 3.16, 14.65], [4.77, 7.72, 15.49], [1.51, 4.5, 15.77], [1.6, 7.63, 16.85], [4.64, 4.55, 16.92], [1.6, 1.48, 17.0], [1.51, 4.61, 18.08], [4.77, 1.39, 18.36], [0.13, 5.95, 19.19], [6.15, 0.06, 19.48], [3.15, 6.03, 20.55], [3.1, 0.0, 20.63], [0.05, 3.08, 20.71], [3.05, 9.05, 21.78], [3.22, 3.16, 22.06], [1.68, 7.72, 22.9], [4.6, 4.5, 23.18], [4.69, 7.59, 24.31], [1.54, 4.6, 24.3], [4.65, 1.49, 24.31], [4.63, 4.51, 25.53], [1.42, 1.61, 25.68], [3.23, 5.78, 26.7], [2.84, 0.1, 26.43], [0.1, 6.01, 27.95], [6.02, 17.89, 27.6], [2.93, 2.78, 28.21], [0.34, 9.07, 27.06], [0.4, 8.88, 29.25], [1.81, 12.05, 7.37], [1.99, 13.85, 8.5], [2.0, 16.62, 9.6], [5.11, 13.04, 8.7], [1.9, 10.82, 10.05], [1.36, 13.8, 10.78], [4.91, 10.46, 10.91], [5.9, 15.24, 11.29], [0.03, 9.11, 12.11], [3.15, 15.08, 13.13], [3.1, 9.11, 13.22], [0.05, 12.19, 13.3], [3.05, 18.16, 14.37], [3.22, 12.27, 14.65], [1.68, 16.82, 15.49], [4.6, 13.61, 15.77], [4.69, 16.74, 16.85], [1.55, 13.66, 16.92], [4.69, 10.59, 17.0], [4.6, 13.72, 18.08], [1.68, 10.5, 18.36], [3.22, 15.06, 19.19], [3.05, 9.16, 19.48], [0.05, 15.14, 20.55], [0.0, 9.11, 20.63], [3.15, 12.19, 20.71], [6.15, 18.16, 21.78], [0.13, 12.27, 22.06], [4.77, 16.82, 22.9], [1.51, 13.61, 23.18], [1.61, 16.69, 24.09], [4.65, 13.53, 24.44], [1.8, 10.61, 24.57], [1.52, 13.73, 25.42], [3.8, 11.74, 27.18], [0.23, 15.04, 26.57], [4.97, 10.4, 26.0], [3.34, 14.92, 27.91], [3.52, 8.74, 28.41], [0.64, 12.13, 28.31], [3.06, 17.91, 28.55], [1.56, 17.11, 29.84], [5.91, 17.99, 48.63], [5.5, 12.32, 48.62], [4.16, 17.43, 47.62], [1.06, 17.43, 47.84], [0.06, 16.47, 46.87], [5.14, 13.84, 46.87], [3.71, 16.03, 46.22], [1.5, 14.28, 46.23], [5.7, 15.15, 45.39], [5.7, 1.49, 45.38], [3.7, 14.32, 44.52], [1.51, 15.99, 44.52], [6.14, 13.71, 43.93], [5.25, 16.59, 43.93], [1.06, 17.43, 43.08], [4.15, 17.43, 43.07], [6.14, 12.03, 42.21], [5.25, 0.06, 42.21], [0.61, 16.0, 41.63], [4.59, 14.31, 41.63], [5.7, 1.49, 40.76], [5.7, 15.15, 40.77], [0.62, 14.34, 39.89], [4.59, 15.96, 39.89], [6.13, 0.02, 39.33], [5.26, 12.06, 39.33], [4.15, 17.43, 38.46], [1.06, 17.43, 38.46], [6.14, 16.59, 37.59], [5.25, 13.72, 37.6], [3.71, 16.0, 37.01], [1.5, 14.31, 37.02], [5.7, 15.15, 36.15], [5.7, 1.49, 36.15], [3.7, 14.32, 35.28], [1.52, 15.99, 35.25], [6.14, 13.7, 34.69], [5.28, 16.6, 34.65], [1.08, 17.4, 33.82], [4.18, 17.45, 33.81], [6.13, 11.99, 32.97], [5.3, 0.08, 32.91], [0.52, 16.02, 32.27], [4.64, 14.26, 32.41], [2.54, 15.2, 31.56], [5.68, 15.0, 31.36], [0.75, 14.26, 30.61], [4.39, 15.45, 30.39], [5.91, 8.88, 48.63], [5.5, 3.21, 48.62], [4.16, 8.32, 47.62], [1.06, 8.32, 47.84], [0.06, 7.37, 46.87], [5.14, 4.73, 46.87], [3.71, 6.93, 46.22], [1.5, 5.17, 46.23], [5.7, 6.05, 45.39], [5.7, 10.6, 45.38], [3.7, 5.21, 44.52], [1.51, 6.88, 44.52], [6.14, 4.6, 43.93], [5.25, 7.48, 43.93], [1.06, 8.32, 43.08], [4.15, 8.32, 43.07], [6.14, 2.92, 42.21], [5.25, 9.17, 42.21], [0.61, 6.89, 41.63], [4.59, 5.2, 41.63], [5.7, 10.6, 40.76], [5.7, 6.04, 40.77], [0.62, 5.23, 39.89], [4.59, 6.86, 39.89], [6.13, 9.13, 39.33], [5.26, 2.95, 39.33], [4.15, 8.32, 38.46], [1.06, 8.32, 38.46], [6.14, 7.48, 37.59], [5.25, 4.61, 37.6], [3.71, 6.89, 37.01], [1.5, 5.2, 37.02], [5.7, 6.05, 36.15], [5.7, 10.6, 36.15], [3.7, 5.24, 35.26], [1.51, 6.86, 35.24], [6.12, 4.6, 34.65], [5.24, 7.47, 34.65], [1.02, 8.33, 33.85], [4.13, 8.32, 33.83], [0.03, 2.92, 32.9], [5.23, 9.15, 32.95], [0.52, 6.96, 32.27], [4.62, 5.15, 32.34], [2.52, 6.07, 31.63], [5.62, 6.05, 31.37], [0.71, 5.41, 30.48], [4.3, 6.56, 30.46], [2.81, 4.33, 48.63], [2.41, 16.87, 48.62], [1.07, 3.77, 47.62], [4.15, 3.77, 47.84], [3.16, 2.81, 46.87], [2.05, 0.18, 46.87], [0.61, 2.37, 46.22], [4.6, 0.62, 46.23], [2.6, 1.49, 45.39], [2.6, 6.05, 45.38], [0.61, 0.66, 44.52], [4.6, 2.32, 44.52], [3.05, 0.05, 43.93], [2.16, 2.93, 43.93], [4.15, 3.77, 43.08], [1.06, 3.77, 43.07], [3.05, 16.59, 42.21], [2.16, 4.61, 42.21], [3.71, 2.34, 41.63], [1.5, 0.65, 41.63], [2.6, 6.05, 40.76], [2.6, 1.49, 40.77], [3.71, 0.68, 39.89], [1.49, 2.3, 39.89], [3.04, 4.58, 39.33], [2.17, 16.62, 39.33], [1.06, 3.77, 38.46], [4.15, 3.77, 38.46], [3.05, 2.92, 37.59], [2.16, 0.06, 37.6], [0.61, 2.34, 37.01], [4.59, 0.65, 37.02], [2.6, 1.49, 36.15], [2.6, 6.04, 36.15], [0.61, 0.66, 35.24], [4.62, 2.33, 35.27], [3.07, 0.06, 34.65], [2.15, 3.0, 34.74], [4.16, 3.78, 33.88], [1.06, 3.78, 33.85], [3.08, 16.59, 32.93], [2.11, 4.67, 32.95], [3.55, 2.45, 32.55], [1.69, 0.61, 32.33], [6.04, 1.43, 31.59], [2.79, 1.56, 31.45], [4.22, 1.3, 30.58], [1.6, 2.24, 30.54], [2.81, 13.44, 48.63], [2.41, 7.76, 48.62], [1.07, 12.88, 47.62], [4.15, 12.88, 47.84], [3.16, 11.92, 46.87], [2.05, 9.29, 46.87], [0.61, 11.48, 46.22], [4.6, 9.73, 46.23], [2.6, 10.6, 45.39], [2.6, 15.16, 45.38], [0.61, 9.76, 44.52], [4.6, 11.43, 44.52], [3.05, 9.16, 43.93], [2.16, 12.04, 43.93], [4.15, 12.88, 43.08], [1.06, 12.88, 43.07], [3.05, 7.48, 42.21], [2.16, 13.72, 42.21], [3.71, 11.45, 41.63], [1.5, 9.76, 41.63], [2.6, 15.15, 40.76], [2.6, 10.6, 40.77], [3.71, 9.79, 39.89], [1.49, 11.41, 39.89], [3.04, 13.69, 39.33], [2.17, 7.51, 39.33], [1.06, 12.88, 38.46], [4.15, 12.88, 38.46], [3.05, 12.03, 37.59], [2.16, 9.17, 37.6], [0.61, 11.45, 37.01], [4.59, 9.76, 37.02], [2.6, 10.6, 36.15], [2.6, 15.15, 36.15], [0.59, 9.75, 35.27], [4.59, 11.41, 35.27], [3.02, 9.14, 34.66], [2.15, 12.01, 34.66], [4.15, 12.89, 33.85], [1.05, 12.87, 33.82], [3.03, 7.49, 32.91], [2.13, 13.75, 32.98], [3.69, 11.51, 32.36], [1.5, 9.7, 32.33], [5.7, 10.54, 31.57], [2.57, 10.67, 31.47], [3.78, 9.95, 30.63], [1.37, 11.47, 30.72]], "relaxed_positions_A": [[4.9, 2.94, 7.37], [5.08, 4.74, 8.5], [5.09, 7.51, 9.6], [2.02, 3.93, 8.7], [4.99, 1.71, 10.05], [4.45, 4.7, 10.78], [1.82, 1.35, 10.91], [2.81, 6.13, 11.29], [3.12, 0.0, 12.11], [0.05, 5.98, 13.13], [0.0, 0.0, 13.22], [3.15, 3.08, 13.3], [6.15, 9.05, 14.37], [0.13, 3.16, 14.65], [4.77, 7.72, 15.49], [1.51, 4.5, 15.77], [1.6, 7.63, 16.85], [4.64, 4.55, 16.92], [1.6, 1.48, 17.0], [1.51, 4.61, 18.08], [4.77, 1.39, 18.36], [0.13, 5.95, 19.19], [6.15, 0.06, 19.48], [3.15, 6.03, 20.55], [3.1, 0.0, 20.63], [0.05, 3.08, 20.71], [3.05, 9.05, 21.78], [3.22, 3.16, 22.06], [1.68, 7.72, 22.9], [4.6, 4.5, 23.18], [4.68, 7.63, 24.33], [1.55, 4.59, 24.31], [4.66, 1.48, 24.33], [4.62, 4.55, 25.55], [1.52, 1.54, 25.63], [3.23, 5.85, 26.72], [2.92, -0.02, 26.46], [0.04, 6.09, 27.98], [6.1, 17.94, 27.64], [2.9, 2.85, 28.06], [0.36, 9.2, 27.12], [0.27, 8.87, 29.33], [1.81, 12.05, 7.37], [1.99, 13.85, 8.5], [2.0, 16.62, 9.6], [5.11, 13.04, 8.7], [1.9, 10.82, 10.05], [1.36, 13.8, 10.78], [4.91, 10.46, 10.91], [5.9, 15.24, 11.29], [0.03, 9.11, 12.11], [3.15, 15.08, 13.13], [3.1, 9.11, 13.22], [0.05, 12.19, 13.3], [3.05, 18.16, 14.37], [3.22, 12.27, 14.65], [1.68, 16.82, 15.49], [4.6, 13.61, 15.77], [4.69, 16.74, 16.85], [1.55, 13.66, 16.92], [4.69, 10.59, 17.0], [4.6, 13.72, 18.08], [1.68, 10.5, 18.36], [3.22, 15.06, 19.19], [3.05, 9.16, 19.48], [0.05, 15.14, 20.55], [0.0, 9.11, 20.63], [3.15, 12.19, 20.71], [6.15, 18.16, 21.78], [0.13, 12.27, 22.06], [4.77, 16.82, 22.9], [1.51, 13.61, 23.18], [1.6, 16.67, 24.09], [4.66, 13.51, 24.48], [1.73, 10.6, 24.59], [1.49, 13.73, 25.44], [3.87, 11.84, 27.32], [0.2, 15.1, 26.56], [4.82, 10.34, 26.06], [3.29, 15.08, 27.85], [3.42, 8.82, 28.4], [0.67, 12.26, 28.34], [3.19, 18.11, 28.63], [1.71, 17.15, 29.9], [5.93, 17.97, 48.63], [5.53, 12.29, 48.62], [4.19, 17.4, 47.62], [1.09, 17.41, 47.84], [0.09, 16.45, 46.87], [5.17, 13.82, 46.87], [3.73, 16.01, 46.22], [1.53, 14.26, 46.23], [5.72, 15.13, 45.39], [5.72, 1.47, 45.38], [3.73, 14.29, 44.52], [1.53, 15.96, 44.52], [6.17, 13.69, 43.93], [5.28, 16.57, 43.93], [1.09, 17.41, 43.08], [4.18, 17.41, 43.07], [6.17, 12.01, 42.21], [5.28, 0.03, 42.21], [0.64, 15.98, 41.63], [4.62, 14.29, 41.63], [5.72, 1.47, 40.76], [5.72, 15.13, 40.77], [0.65, 14.31, 39.89], [4.61, 15.94, 39.89], [6.16, -0.0, 39.33], [5.29, 12.04, 39.33], [4.18, 17.41, 38.46], [1.09, 17.41, 38.45], [6.17, 16.56, 37.59], [5.28, 13.7, 37.59], [3.73, 15.98, 37.01], [1.53, 14.29, 37.02], [5.72, 15.13, 36.15], [5.72, 1.47, 36.15], [3.74, 14.29, 35.31], [1.54, 15.98, 35.29], [6.18, 13.69, 34.71], [5.31, 16.57, 34.7], [1.12, 17.37, 33.83], [4.23, 17.42, 33.84], [6.14, 11.98, 32.99], [5.37, 0.05, 32.98], [0.55, 16.01, 32.33], [4.69, 14.24, 32.41], [2.62, 15.21, 31.54], [5.74, 15.01, 31.38], [0.81, 14.27, 30.64], [4.45, 15.48, 30.42], [5.93, 8.86, 48.63], [5.53, 3.18, 48.62], [4.19, 8.3, 47.62], [1.09, 8.3, 47.84], [0.09, 7.34, 46.87], [5.17, 4.71, 46.87], [3.73, 6.9, 46.22], [1.53, 5.15, 46.23], [5.72, 6.02, 45.39], [5.72, 10.58, 45.38], [3.73, 5.19, 44.52], [1.53, 6.85, 44.52], [6.17, 4.58, 43.93], [5.28, 7.46, 43.93], [1.09, 8.3, 43.08], [4.18, 8.3, 43.07], [6.17, 2.9, 42.21], [5.28, 9.14, 42.21], [0.64, 6.87, 41.63], [4.62, 5.18, 41.63], [5.72, 10.57, 40.76], [5.72, 6.02, 40.77], [0.65, 5.21, 39.89], [4.61, 6.83, 39.89], [6.16, 9.11, 39.33], [5.29, 2.93, 39.33], [4.18, 8.3, 38.46], [1.09, 8.3, 38.45], [6.17, 7.45, 37.59], [5.28, 4.59, 37.59], [3.73, 6.87, 37.01], [1.53, 5.18, 37.02], [5.72, 6.02, 36.15], [5.72, 10.57, 36.15], [3.74, 5.2, 35.3], [1.53, 6.85, 35.27], [6.15, 4.57, 34.69], [5.25, 7.43, 34.68], [1.04, 8.31, 33.84], [4.15, 8.29, 33.84], [0.06, 2.86, 32.91], [5.26, 9.13, 32.98], [0.54, 6.96, 32.29], [4.67, 5.15, 32.39], [2.53, 6.03, 31.63], [5.64, 6.03, 31.39], [0.74, 5.38, 30.52], [4.3, 6.49, 30.48], [2.84, 4.3, 48.63], [2.44, 16.84, 48.62], [1.1, 3.74, 47.62], [4.18, 3.74, 47.84], [3.18, 2.79, 46.87], [2.07, 0.15, 46.87], [0.64, 2.35, 46.22], [4.62, 0.6, 46.23], [2.63, 1.47, 45.39], [2.63, 6.02, 45.38], [0.64, 0.63, 44.52], [4.63, 2.3, 44.52], [3.08, 0.02, 43.93], [2.19, 2.91, 43.93], [4.18, 3.74, 43.08], [1.09, 3.74, 43.07], [3.08, 16.56, 42.21], [2.19, 4.59, 42.21], [3.73, 2.31, 41.63], [1.53, 0.62, 41.63], [2.63, 6.02, 40.76], [2.63, 1.47, 40.77], [3.74, 0.65, 39.89], [1.52, 2.28, 39.89], [3.07, 4.55, 39.33], [2.2, 16.59, 39.33], [1.09, 3.74, 38.46], [4.18, 3.74, 38.45], [3.08, 2.9, 37.59], [2.19, 0.03, 37.59], [0.64, 2.31, 37.01], [4.62, 0.62, 37.02], [2.63, 1.47, 36.15], [2.63, 6.02, 36.15], [0.65, 0.62, 35.28], [4.64, 2.31, 35.29], [3.14, 0.04, 34.71], [2.16, 2.97, 34.79], [4.19, 3.76, 33.88], [1.09, 3.74, 33.85], [3.12, 16.55, 32.99], [2.12, 4.71, 33.03], [3.45, 2.55, 32.56], [1.78, 0.59, 32.43], [6.16, 1.33, 31.55], [2.85, 1.53, 31.49], [4.31, 1.23, 30.76], [1.64, 2.17, 30.55], [2.84, 13.41, 48.63], [2.44, 7.74, 48.62], [1.1, 12.85, 47.62], [4.18, 12.85, 47.84], [3.18, 11.9, 46.87], [2.07, 9.26, 46.87], [0.64, 11.45, 46.22], [4.62, 9.7, 46.23], [2.63, 10.58, 45.39], [2.63, 15.13, 45.38], [0.64, 9.74, 44.52], [4.63, 11.41, 44.52], [3.08, 9.13, 43.93], [2.19, 12.01, 43.93], [4.18, 12.85, 43.08], [1.09, 12.85, 43.07], [3.08, 7.45, 42.21], [2.19, 13.7, 42.21], [3.73, 11.42, 41.63], [1.53, 9.73, 41.63], [2.63, 15.13, 40.76], [2.63, 10.57, 40.77], [3.74, 9.76, 39.89], [1.52, 11.38, 39.89], [3.07, 13.66, 39.33], [2.2, 7.48, 39.33], [1.09, 12.85, 38.46], [4.18, 12.85, 38.45], [3.08, 12.01, 37.59], [2.19, 9.14, 37.59], [0.64, 11.42, 37.01], [4.62, 9.73, 37.02], [2.63, 10.57, 36.15], [2.63, 15.13, 36.15], [0.62, 9.71, 35.3], [4.61, 11.4, 35.29], [3.06, 9.12, 34.69], [2.16, 11.98, 34.68], [4.18, 12.87, 33.83], [1.08, 12.85, 33.81], [3.04, 7.46, 32.94], [2.19, 13.74, 33.0], [3.71, 11.5, 32.37], [1.52, 9.7, 32.39], [5.69, 10.5, 31.56], [2.57, 10.65, 31.5], [3.76, 9.86, 30.71], [1.39, 11.45, 30.75]], "largest_force_eV_per_A": 0.068}, "notes_on_the_results": {"warnings": ["The slab of Ba₃P₄ carries a field, by which its levels are put 0.14 eV higher at the interface than in its middle. The values are less sure for that.", "Alone, the slab of Ba₃P₄ has states deep in its gap, as a face that isn't fully reconstructed does. Its bare levels, the dipole and the work may therefore be far from a real surface's, and so may the line-up where the crystals hardly bond.", "The joined cell has rearranged, moving an atom of P in Ba₃P₄ by 2.3 Å, and another search could end elsewhere.", "Alone, the slab of Ba₃P₄ has rearranged, moving an atom of P by 2.4 Å. Its bare levels are that slab's, and the work is measured against it.", "The method joins the film to the table's slab again only where under 0.5 J/m² of work is left, so this joined cell is the search's own, and may not be the lowest. A lower one would have a higher work, and could have another line-up and dipole.", "The comparison with measurements had each search's own bare slabs and joined cell, so it doesn't test a work that is found this way."]}, "run_times": ["structure search with the learned potential PET-MAD and D3 (276 atoms): 997 s on 16 vCPUs (AMD EPYC).", "r²SCAN+rVV10 potentials and edges of a bulk crystal in our DFT code, 2 runs (12 to 14 atoms): 7 to 18 s each on 16 vCPUs (AMD EPYC, Intel Xeon).", "HSE06 band edges of a bulk crystal in our DFT code, 2 runs (12 to 14 atoms): 19 to 29 s each on 16 vCPUs (AMD EPYC, Intel Xeon).", "r²SCAN+rVV10 relaxation of a slab in our DFT code (276 atoms): 2,532 s on 60 vCPUs (Intel Xeon).", "r²SCAN+rVV10 single point of a slab in our DFT code (276 atoms): 490 s on 60 vCPUs (Intel Xeon).", "r²SCAN+rVV10 relaxation of a slab in our DFT code, 2 runs (84 to 192 atoms): 228 to 434 s each on 16 vCPUs (Intel Xeon).", "r²SCAN+rVV10 single point of a slab in our DFT code, 2 runs (84 to 192 atoms): 135 to 196 s each on 16 vCPUs (Intel Xeon).", "r²SCAN+rVV10 single point of the table's slab in our DFT code (84 atoms): 169 s on 16 vCPUs (Intel Xeon).", "HSE06 band edges of Ba₃P₄, at listed points and over the zone, in our DFT code (14 atoms): 31 s on 16 vCPUs (AMD EPYC).", "HSE06 band edges of HfSiO₄, at listed points and over the zone, in our DFT code (12 atoms): 19 s on 16 vCPUs (AMD EPYC)."]}